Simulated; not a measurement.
{"material": "Fd-3m HfW₂(110) on C2/c Nb₂O₅(100)", "family": "metals on semiconductors and insulators", "design": {"substrate": "Nb2O5", "film": "HfW2", "fit": 1}, "method": "One abrupt interface between two stoichiometric slabs in vacuum, at 0 K, with the film strained to the substrate. Indices are on the axes of each space group's standard setting. Each crystal was relaxed beforehand in r²SCAN+rVV10 in VASP. The learned potential PET-MAD ranked its faces and endings, and with D3 chose the arrangement, and but for magnetic metals and some other magnets set the film's thinning and inner displacements and each slab's far face, which DFT holds as they are. r²SCAN+rVV10 in our DFT code (PAW, 480 eV, dipole correction) relaxed up to 6 Å on each side of the interface, and the same atoms of each slab alone, for up to three pairs of endings. The values are those of the pair with the highest work of separation less the cost of its two cuts, which is the potential's less what the bare slabs gain in DFT. Band edges are those of the unstrained bulk crystals in HSE06, plus any spin–orbit shift from r²SCAN in VASP, lined up by the atoms' potentials in each slab's middle, and followed to the interface along any field there.", "check_against_measurements": {"summary": "The barriers were compared with published measurements on 249 pairs, whatever face was measured and with a pair's two barriers related by its measured gap, and were 0.45 eV off for electrons and 0.53 for holes (root mean square), with the largest misses on wide gaps. Their differences between two substrates under one metal beat predicting none, though for electrons only narrowly without the gaps of over 5 eV, but those between two metals on one substrate didn't: they were 0.44 eV off against 0.38, though 70% of those measured at 0.2 eV or more had the right sign. The works were compared with those of 62 pairs, mostly from liquid drops on ceramics or glass and then raised by 28% (the median by which the solid metals' calculated surface energies exceed their liquids' measured surface tensions), and were 0.76 J/m² too high on average, most of all on nitrides, SiC and diamond, and their differences were worse than predicting none (1.04 against 0.54 J/m²). The dipole is unchecked. Where two metals' barriers were calculated to differ by 0.65 eV or more, the measured difference was typically a third of that, so a ranking of metals is the calculation's, and may not hold in real contacts. The 25 electron barriers that were calculated at 0.6 eV or less, with 1.5 eV or more for holes, were 0.5 eV too low on average. About a fifth of the library was added after this comparison: most of its magnets, ordered alloys and semimetals, every crystal of over 24 atoms, and those with Pr, Nd or a noble gas. Eleven electron barriers with those metals, seven of them Cr's, were then 0.77 eV off, or 0.43 without Cr on BN, which was 2.2 eV too low. Three more were stopped unfinished.", "properties": {"electron barrier": {"bar": "missed, with an error in a change of substrate of 0.63 eV, against a bar of 0.40 and 1.31 for predicting no change", "least_change_taken_as_resolved": "0.65 eV"}, "hole barrier": {"bar": "missed, with an error in a change of substrate of 0.80 eV, against a bar of 0.40 and 1.71 for predicting no change", "least_change_taken_as_resolved": "0.8 eV"}}, "failed": {"a barrier's change between two metals on one substrate": "an error of 0.44 eV, against a bar of 0.40 and 0.38 for predicting no change", "work of separation": "an error in a change of 1.04 J/m², against a bar of 0.45 and 0.54 for predicting no change"}}, "warnings": ["Nothing tests whether the two crystals would react, or whether this interface could be grown. Other faces, endings or oxygen contents can give very different values."], "caution": "Some of these results are doubtful; see the notes after them.", "substrate": {"formula": "Nb2O5", "space_group": "C2/c", "lattice_lengths_A": [12.77, 4.868, 5.545], "face": "(100)", "cells_in_the_ending": 1, "outer_planes_before_relaxing": "O₂, Nb₂ at 0.8 Å, O₂ at 1.2 Å, O₂ at 2.5 Å", "hse06_gap_eV": 4.11, "r2scan_rvv10_gap_without_spin_orbit_coupling_eV": 3.09, "spin_orbit_coupling_included": true, "bare_ionisation_energy_eV": 8.82, "bare_electron_affinity_eV": 4.72}, "film": {"formula": "HfW2", "space_group": "Fd-3m", "lattice_lengths_A": [7.558, 7.558, 7.558], "face": "(110)", "cells_in_the_ending": 1, "outer_planes_before_relaxing": "Hf₂W₂, W₂ at 1.3 Å, Hf₂W₂ at 2.7 Å", "note": "The lattice lengths are the unstrained crystal's, and the bare levels the strained film's.", "bare_work_function_eV": 4.22}, "fit": "2 cells of HfW₂(110) on 3 of Nb₂O₅(100), with [1-10] along [001], in 81.0 Å² and 186 atoms; the film is strained by +3.8% and −3.4% in the plane and +0.5% along its normal", "values": {"electron_barrier_eV": 0.22, "hole_barrier_eV": 3.89, "work_of_separation_J_per_m2": 3.25, "shortest_distance_across_A": 2.05, "interface_dipole_eV": -0.72}, "standard_errors": {"electron_barrier_eV": 0.2, "hole_barrier_eV": 0.2, "interface_dipole_eV": 0.2}, "definitions": {"electron_barrier_eV": "The substrate's conduction edge less the Fermi level.", "hole_barrier_eV": "The Fermi level less the substrate's valence edge.", "work_of_separation_J_per_m2": "The energy to part the interface into two relaxed slabs, with the film still strained.", "shortest_distance_across_A": "The shortest distance between an atom of the substrate and one of the film.", "interface_dipole_eV": "How far joining raises the film's levels against the substrate's, from where a common vacuum level puts them.", "standard_errors": "Rough allowances for tied endings, a field in a slab, charge in r²SCAN's bands or a semimetal's gap on the k-mesh. They aren't statistical, and leave out the method's own error."}, "search": ["the learned potential PET-MAD, with D3's dispersion, relaxed 30 placings of 3 pairs of endings, and has a work of separation of 3.25 J/m² for this one", "Nb₂O₅ ends, before relaxing and in one cell of its face, in O₂, Nb₂ at 0.8 Å, O₂ at 1.2 Å, O₂ at 2.5 Å", "HfW₂ ends, before relaxing and in one cell of its face, in Hf₂W₂, W₂ at 1.3 Å, Hf₂W₂ at 2.7 Å"], "other_endings": ["in the same DFT with HfW₂ ending in W, Hf₂W₂ at 1.3 Å, W₂ at 2.7 Å, which ranks 0.23 J/m² behind: electron barrier 0.20 eV, hole barrier 3.91 eV, dipole −0.77 eV and work of separation 3.04 J/m² (its joined cell's furthest atom, of Nb, moved 1.47 Å; less sure, for charge in r²SCAN's own bands, states deep in a bare slab's gap and a rearranged joined cell)", "in the same DFT with HfW₂ ending in W₂, Hf₂W₂ at 1.3 Å, W₂ at 2.7 Å, which ranks 0.68 J/m² behind: electron barrier 0.40 eV, hole barrier 3.70 eV, dipole −1.44 eV and work of separation 2.58 J/m² (its joined cell's furthest atom, of O, moved 1.77 Å; less sure, for states deep in a bare slab's gap and a rearranged joined cell)"], "bonding": "shortest distance across 2.05 Å (Hf–O, the film's atom first); contacts within 1.17 times their covalent radii and 0.7 Å of both atoms' shortest: Hf–O 12.3 per nm² at 2.05–2.38 Å, W–O 7.4 per nm² at 2.06–2.19 Å, W–Nb 7.4 per nm² at 2.65–3.10 Å", "structure": {"cell_A": [[0.0, 5.545, 0.0], [-14.604, 0.0, 0.0], [0.0, 0.0, 44.8]], "symbols": "O O Nb Nb O O O O O O Nb Nb O O O O Nb Nb O O O O O O Nb Nb O O O O Nb Nb O O O O O O Nb Nb O O O O Nb Nb O O O O O O Nb Nb O O O O Nb Nb O O O O O O Nb Nb O O O O Nb Nb O O O O O O Nb Nb O O O O Nb Nb O O O O O O Nb Nb O O O O Nb Nb O O O O O O Nb Nb O O O O Nb Nb O O O O O O Nb Nb O O W W Hf Hf W W W W Hf Hf W W W W Hf Hf W W W W Hf Hf W W W W Hf Hf W W W W Hf Hf W W W W Hf Hf W W W W Hf Hf W W W W Hf Hf W W W W Hf Hf W W", "substrate_atoms": 126, "positions_from_the_learned_potential_A": [[-9.59, 5.12, 7.02], [-5.01, 2.35, 7.01], [-8.66, 3.54, 7.81], [-5.95, 0.77, 7.82], [-7.41, 2.12, 7.8], [-7.2, 4.9, 7.8], [-5.38, 0.87, 9.61], [-9.22, 3.64, 9.61], [-7.02, 2.78, 10.94], [-7.58, 0.01, 10.94], [-6.05, 1.32, 11.34], [-8.55, 4.09, 11.34], [-5.22, 4.97, 12.15], [-9.38, 2.2, 12.15], [-6.95, 1.14, 13.24], [-7.65, 3.91, 13.24], [-6.13, 4.81, 14.06], [-8.48, 2.03, 14.06], [-5.14, 3.34, 14.44], [-9.46, 0.57, 14.44], [-7.79, 2.5, 15.78], [-6.82, 5.27, 15.78], [-9.46, 4.43, 17.12], [-5.14, 1.66, 17.12], [-8.48, 2.97, 17.5], [-6.13, 0.19, 17.5], [-7.65, 1.09, 18.32], [-6.95, 3.86, 18.32], [-9.48, 2.66, 19.44], [-5.13, 5.44, 19.45], [-8.53, 0.91, 20.34], [-6.06, 3.68, 20.34], [-7.45, 5.03, 20.74], [-7.15, 2.25, 20.73], [-5.1, 3.9, 22.0], [-9.5, 1.13, 22.0], [-7.31, 0.15, 24.0], [-7.29, 2.93, 24.0], [-5.86, 4.36, 24.3], [-8.73, 1.59, 24.3], [-4.28, 2.84, 24.48], [-10.32, 0.07, 24.48], [-4.73, 5.12, 7.02], [-0.14, 2.35, 7.01], [-3.79, 3.54, 7.81], [-1.09, 0.77, 7.82], [-2.54, 2.12, 7.8], [-2.33, 4.9, 7.8], [-0.51, 0.87, 9.61], [-4.36, 3.64, 9.61], [-2.15, 2.78, 10.94], [-2.72, 0.01, 10.94], [-1.18, 1.32, 11.34], [-3.68, 4.09, 11.34], [-0.35, 4.97, 12.15], [-4.52, 2.2, 12.15], [-2.08, 1.14, 13.24], [-2.79, 3.91, 13.24], [-1.26, 4.81, 14.06], [-3.61, 2.03, 14.06], [-0.28, 3.34, 14.44], [-4.59, 0.57, 14.44], [-2.92, 2.5, 15.78], [-1.95, 5.27, 15.78], [-4.59, 4.43, 17.12], [-0.28, 1.66, 17.12], [-3.61, 2.97, 17.5], [-1.26, 0.19, 17.5], [-2.79, 1.09, 18.32], [-2.08, 3.86, 18.32], [-4.56, 2.71, 19.42], [-0.25, 5.53, 19.37], [-3.73, 0.91, 20.16], [-1.18, 3.8, 20.14], [-2.34, 5.34, 20.9], [-2.43, 2.6, 20.86], [-0.14, 4.04, 21.76], [-4.53, 1.32, 21.78], [-2.3, 1.4, 23.19], [-2.39, 4.19, 23.37], [-1.03, 0.0, 22.99], [-3.5, 2.73, 22.7], [-0.02, 4.13, 24.23], [-4.19, 5.51, 24.6], [-14.46, 5.12, 7.02], [-9.88, 2.35, 7.01], [-13.53, 3.54, 7.81], [-10.82, 0.77, 7.82], [-12.27, 2.12, 7.8], [-12.07, 4.9, 7.8], [-10.25, 0.87, 9.61], [-14.09, 3.64, 9.61], [-11.89, 2.78, 10.94], [-12.45, 0.01, 10.94], [-10.92, 1.32, 11.34], [-13.42, 4.09, 11.34], [-10.09, 4.97, 12.15], [-14.25, 2.2, 12.15], [-11.82, 1.14, 13.24], [-12.52, 3.91, 13.24], [-11.0, 4.81, 14.06], [-13.35, 2.03, 14.06], [-10.01, 3.34, 14.44], [-14.33, 0.57, 14.44], [-12.66, 2.5, 15.78], [-11.68, 5.27, 15.78], [-14.33, 4.43, 17.12], [-10.01, 1.66, 17.12], [-13.35, 2.97, 17.5], [-11.0, 0.19, 17.5], [-12.52, 1.09, 18.32], [-11.82, 3.86, 18.32], [-14.35, 2.76, 19.37], [-10.05, 5.48, 19.42], [-13.42, 1.03, 20.14], [-10.87, 3.69, 20.16], [-12.18, 5.38, 20.86], [-12.28, 2.58, 20.91], [-10.07, 4.09, 21.78], [-14.47, 1.27, 21.76], [-12.2, 1.42, 23.36], [-12.3, 4.17, 23.19], [-11.1, 5.51, 22.7], [-13.56, 2.78, 22.97], [-10.41, 2.74, 24.6], [-14.57, 1.36, 24.23], [-5.32, 4.23, 37.79], [-1.97, 1.45, 37.78], [-2.71, 4.23, 36.56], [-4.58, 1.46, 36.56], [-7.3, 2.84, 36.72], [-7.3, 0.06, 36.72], [-1.83, 1.46, 35.31], [-5.46, 4.23, 35.31], [-6.38, 1.46, 33.99], [-8.22, 4.23, 33.99], [-3.65, 0.07, 33.92], [-3.65, 2.84, 33.92], [-5.48, 4.23, 32.61], [-1.82, 1.46, 32.61], [-2.73, 4.23, 31.26], [-4.57, 1.46, 31.26], [-7.3, 2.84, 31.26], [-7.3, 0.07, 31.26], [-1.81, 1.46, 29.89], [-5.45, 4.23, 29.96], [-6.37, 1.47, 28.67], [-8.23, 4.24, 28.66], [-3.62, 0.07, 28.53], [-3.61, 2.85, 28.52], [-5.5, 4.24, 27.35], [-1.79, 1.45, 27.15], [-2.86, 4.28, 25.68], [-4.59, 1.41, 25.98], [-7.29, 2.91, 26.07], [-7.3, 0.14, 26.08], [-12.62, 4.23, 37.79], [-9.28, 1.45, 37.78], [-10.01, 4.23, 36.56], [-11.89, 1.46, 36.56], [-14.6, 2.84, 36.72], [-14.6, 0.06, 36.72], [-9.13, 1.46, 35.31], [-12.77, 4.23, 35.31], [-13.69, 1.46, 33.99], [-0.91, 4.23, 33.99], [-10.95, 0.07, 33.92], [-10.95, 2.84, 33.92], [-12.78, 4.23, 32.61], [-9.13, 1.46, 32.61], [-10.03, 4.23, 31.26], [-11.87, 1.46, 31.26], [-14.6, 2.84, 31.26], [-14.6, 0.07, 31.26], [-9.15, 1.46, 29.96], [-12.79, 4.23, 29.89], [-13.7, 1.44, 28.49], [-0.9, 4.21, 28.49], [-10.99, 0.07, 28.52], [-10.98, 2.84, 28.53], [-12.8, 4.22, 27.15], [-9.1, 1.47, 27.35], [-10.01, 4.18, 25.98], [-11.73, 1.5, 25.7], [-14.56, 2.8, 25.83], [-0.04, 0.03, 25.83]], "relaxed_positions_A": [[-9.59, 5.12, 7.02], [-5.01, 2.35, 7.01], [-8.66, 3.54, 7.81], [-5.95, 0.77, 7.82], [-7.41, 2.12, 7.8], [-7.2, 4.9, 7.8], [-5.38, 0.87, 9.61], [-9.22, 3.64, 9.61], [-7.02, 2.78, 10.94], [-7.58, 0.01, 10.94], [-6.05, 1.32, 11.34], [-8.55, 4.09, 11.34], [-5.22, 4.97, 12.15], [-9.38, 2.2, 12.15], [-6.95, 1.14, 13.24], [-7.65, 3.91, 13.24], [-6.13, 4.81, 14.06], [-8.48, 2.03, 14.06], [-5.14, 3.34, 14.44], [-9.46, 0.57, 14.44], [-7.79, 2.5, 15.78], [-6.82, 5.27, 15.78], [-9.46, 4.43, 17.12], [-5.14, 1.66, 17.12], [-8.48, 2.97, 17.5], [-6.13, 0.19, 17.5], [-7.65, 1.09, 18.32], [-6.95, 3.86, 18.32], [-9.44, 2.71, 19.42], [-5.15, 5.48, 19.42], [-8.55, 0.95, 20.34], [-6.07, 3.72, 20.33], [-7.46, 5.05, 20.72], [-7.15, 2.28, 20.73], [-5.09, 3.96, 21.97], [-9.53, 1.18, 21.98], [-7.33, 0.14, 23.97], [-7.3, 2.91, 23.97], [-5.85, 4.35, 24.25], [-8.78, 1.58, 24.25], [-4.31, 2.81, 24.46], [-10.33, 0.04, 24.46], [-4.73, 5.12, 7.02], [-0.14, 2.35, 7.01], [-3.79, 3.54, 7.81], [-1.09, 0.77, 7.82], [-2.54, 2.12, 7.8], [-2.33, 4.9, 7.8], [-0.51, 0.87, 9.61], [-4.36, 3.64, 9.61], [-2.15, 2.78, 10.94], [-2.72, 0.01, 10.94], [-1.18, 1.32, 11.34], [-3.68, 4.09, 11.34], [-0.35, 4.97, 12.15], [-4.52, 2.2, 12.15], [-2.08, 1.14, 13.24], [-2.79, 3.91, 13.24], [-1.26, 4.81, 14.06], [-3.61, 2.03, 14.06], [-0.28, 3.34, 14.44], [-4.59, 0.57, 14.44], [-2.92, 2.5, 15.78], [-1.95, 5.27, 15.78], [-4.59, 4.43, 17.12], [-0.28, 1.66, 17.12], [-3.61, 2.97, 17.5], [-1.26, 0.19, 17.5], [-2.79, 1.09, 18.32], [-2.08, 3.86, 18.32], [-4.57, 2.75, 19.39], [-0.27, 5.55, 19.36], [-3.75, 0.96, 20.19], [-1.16, 3.84, 20.17], [-2.38, 5.34, 20.87], [-2.44, 2.61, 20.84], [-0.15, 4.08, 21.8], [-4.55, 1.37, 21.78], [-2.32, 1.43, 23.22], [-2.41, 4.23, 23.41], [-1.05, 0.05, 23.06], [-3.49, 2.8, 22.7], [-0.07, 4.15, 24.28], [-4.25, 5.53, 24.57], [-14.46, 5.12, 7.02], [-9.88, 2.35, 7.01], [-13.53, 3.54, 7.81], [-10.82, 0.77, 7.82], [-12.27, 2.12, 7.8], [-12.07, 4.9, 7.8], [-10.25, 0.87, 9.61], [-14.09, 3.64, 9.61], [-11.89, 2.78, 10.94], [-12.45, 0.01, 10.94], [-10.92, 1.32, 11.34], [-13.42, 4.09, 11.34], [-10.09, 4.97, 12.15], [-14.25, 2.2, 12.15], [-11.82, 1.14, 13.24], [-12.52, 3.91, 13.24], [-11.0, 4.81, 14.06], [-13.35, 2.03, 14.06], [-10.01, 3.34, 14.44], [-14.33, 0.57, 14.44], [-12.66, 2.5, 15.78], [-11.68, 5.27, 15.78], [-14.33, 4.43, 17.12], [-10.01, 1.66, 17.12], [-13.35, 2.97, 17.5], [-11.0, 0.19, 17.5], [-12.52, 1.09, 18.32], [-11.82, 3.86, 18.32], [-14.34, 2.78, 19.36], [-10.04, 5.53, 19.39], [-13.43, 1.06, 20.18], [-10.85, 3.73, 20.18], [-12.18, 5.35, 20.83], [-12.18, 2.52, 20.81], [-10.07, 4.14, 21.79], [-14.46, 1.31, 21.79], [-12.22, 1.46, 23.42], [-12.31, 4.19, 23.22], [-11.15, 5.56, 22.7], [-13.61, 2.82, 23.11], [-10.37, 2.76, 24.57], [-14.58, 1.35, 24.27], [-5.33, 4.22, 37.78], [-1.99, 1.44, 37.78], [-2.72, 4.22, 36.55], [-4.6, 1.45, 36.55], [-7.31, 2.83, 36.72], [-7.31, 0.06, 36.71], [-1.84, 1.45, 35.3], [-5.48, 4.22, 35.3], [-6.4, 1.45, 33.98], [-8.23, 4.22, 33.98], [-3.66, 0.06, 33.92], [-3.66, 2.84, 33.92], [-5.49, 4.22, 32.6], [-1.84, 1.45, 32.6], [-2.74, 4.22, 31.26], [-4.58, 1.45, 31.26], [-7.31, 2.84, 31.25], [-7.31, 0.06, 31.25], [-1.83, 1.45, 29.88], [-5.47, 4.22, 29.95], [-6.39, 1.45, 28.65], [-8.23, 4.23, 28.65], [-3.65, 0.06, 28.53], [-3.64, 2.84, 28.52], [-5.52, 4.24, 27.33], [-1.82, 1.44, 27.18], [-2.93, 4.29, 25.72], [-4.6, 1.42, 25.99], [-7.31, 2.89, 26.03], [-7.32, 0.12, 26.03], [-12.63, 4.22, 37.78], [-9.29, 1.44, 37.78], [-10.03, 4.22, 36.55], [-11.9, 1.45, 36.55], [-14.62, 2.83, 36.72], [-14.61, 0.06, 36.71], [-9.15, 1.45, 35.3], [-12.78, 4.22, 35.3], [-13.7, 1.45, 33.98], [-0.93, 4.22, 33.98], [-10.96, 0.06, 33.92], [-10.96, 2.84, 33.92], [-12.79, 4.22, 32.6], [-9.14, 1.45, 32.6], [-10.05, 4.22, 31.26], [-11.88, 1.45, 31.26], [-14.62, 2.84, 31.25], [-14.61, 0.06, 31.25], [-9.16, 1.45, 29.95], [-12.8, 4.23, 29.88], [-13.71, 1.45, 28.49], [-0.92, 4.22, 28.49], [-10.98, 0.07, 28.52], [-10.98, 2.83, 28.53], [-12.81, 4.22, 27.18], [-9.1, 1.47, 27.33], [-10.03, 4.2, 25.99], [-11.71, 1.53, 25.72], [-14.57, 2.84, 25.88], [-0.05, 0.06, 25.89]], "largest_force_eV_per_A": 0.059}, "notes_on_the_results": {"known_limit": "The crystals have begun to react or mix, which the values include, where atoms have lost at least half of their shortest bonds to their own crystal and are bonded to the other: 2 O of Nb₂O₅ (from Nb to Hf). Against measurements of liquid metals on crystals with a gap, this method's works of separation did worse than predicting no change. They are those of ideal, clean faces, and can be many times the measured ones, above all on diamond, SiC and nitrides. Our DFT code often warns that a k-mesh, which is shifted off Γ, lacks the crystal's symmetry. For 107 bulk crystals with that warning, the HSE06 gaps were within 0.1 eV of VASP's. Its effect on the slabs is untested.", "warnings": ["Alone, the slab of Nb₂O₅ has states deep in its gap, as a face that isn't fully reconstructed does. Its bare levels, the dipole and the work may therefore be far from a real surface's.", "The Fermi level has reached r²SCAN's own conduction band, whose carriers hold it back, so the barriers are less sure. The edges are read just behind the relaxed atoms.", "The joined cell has rearranged, moving an atom of O in Nb₂O₅ by 1.4 Å, and another search could end elsewhere."]}, "run_times": ["structure search with the learned potential PET-MAD and D3 (186 atoms): 733 s on 16 vCPUs (AMD EPYC).", "r²SCAN+rVV10 potentials and edges of a bulk crystal in our DFT code (14 atoms): 8 s on 16 vCPUs (Intel Xeon).", "HSE06 band edges of a bulk crystal in our DFT code (14 atoms): 19 s on 16 vCPUs (Intel Xeon).", "r²SCAN+rVV10 relaxation of a slab in our DFT code, 7 runs (60 to 186 atoms): 104 to 2,173 s each on 16 vCPUs (AMD EPYC, Intel Xeon).", "r²SCAN+rVV10 single point of a slab in our DFT code, 7 runs (60 to 186 atoms): 44 to 823 s each on 16 vCPUs (AMD EPYC, Intel Xeon)."]}